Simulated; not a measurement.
{"property": "local vibrational modes of a defect", "host": "wurtzite GaN", "formula": "GaN", "defect": "Sc on a site of Ga paired with an interstitial H", "symbol": "Sc_Ga–H_i", "charge": "+1", "space_group_of_the_host": "P6_3mc", "series": ["Local modes of an interstitial H paired with another defect, in wurtzite GaN", "Local modes of Sc_Ga–H_i in wurtzite GaN, by charge", "Local modes of Sc_Ga–H_i(+1) across hosts"], "method": "Every value is calculated by DFT, and not measured, in the plane-wave PAW program VASP 6.6.1, and is in the meta-GGA r²SCAN unless it's under another method's name. The cell has 72 sites, on the lattice of r²SCAN in our DFT code, with one mean-value k-point, a cutoff of 500 eV and the PAW files Ga_d_GW, H_GW, N_GW_new and Sc_sv_GW. Its charge has a uniform background, and its forces no correction for that. Each run began with a rough one in PBEsol, from neutral atoms, whose mismatch in charge can set off a BRMIX warning there. The form and spin that it starts from were the lowest at this charge in HSE06, in a search of many sites, shapes and spins in our DFT code, on an earlier build, in which this charge is stable for some Fermi levels. That leaves out states whose carrier spreads into the host's bands. Such a search misses a lower form in about 4% of cases. r²SCAN relaxed that start, and moved the light atom (H#1) by ±0.02 Å along three axes. The other force constants began as the perfect supercell's in r²SCAN, with guessed springs for new bonds. Those that a local mode needs were then calculated, by further moves along it, until at least 95% of it lay along calculated moves. That analysis is by our own code. To compare methods, the screened hybrid HSE06 and the GGAs PBEsol and RPBE were each set to relax the defect in that cell, and to move it there along the highest of those modes, up to three (only the highest of a degenerate set), allowing for a small change in their shape. All keep that one lattice. Each method's own would change its values. A stretch's anharmonic levels solve Schrödinger's equation on r²SCAN's curve along that mode alone. That leaves out its coupling to bends, rotation and the neighbours' own motion, which matters most for H between two atoms or in a strong hydrogen bond. There is no dispersion term, spin–orbit coupling, temperature or zero-point expansion of the lattice.", "lab_check": "For modes of H, r²SCAN passed a check against 43 measured lines, mostly stretches, in Si, Ge, III–V and II–VI compounds and oxides. Taking the anharmonic fundamental where one is given, it was 3.3% off on average and 12% at worst, and its changes between defects in one host were 15% off, with the right sign in all 61 that were over 3%. Ten of those stretches have only a harmonic value, which was 5% too high on average. With the same anharmonic shifts, HSE06 was about 4% off (mostly too high), PBEsol 6% (mostly too low) and RPBE 3%. Over both H and heavier atoms, 45 isotope shifts were 4.6% off. Most of the measured lines were read in abstracts, reviews and tables, and no mode in a gap of the host's bands was among them.", "known_error": "In 95 defects in oxides, nitrides and other crystals with wide gaps, a cell of about twice this size changed local modes by 0.5% on average and 2.6% at most, but for one that relaxed otherwise. A 2×2×2 k-mesh changed those of about 120 defects by 0.2% on average and 3% at most. Harder PAW files at 950 eV changed 115 defects' modes by 0.5% on average and 7% at most. Moving every atom changed three defects' by at most 0.2%. A mode near a band's edge can count as local in one cell and not in another, and one can be missed if it's weakly localised, above all in a gap, or if it lies mostly on a displaced neighbour. Under 1,000 cm⁻¹ HSE06's values, which come from its forces, are now and then rough. ", "definitions": "A local mode here lies outside the perfect crystal's phonon bands (over 1% above their top, or in a gap and 2.5% clear of them), and has at least 30% of its kinetic energy on the light atoms and their neighbours. The defect's other atoms may have modes of their own, which are given apart, and only where they were calculated and lie over 2% above the bands. The point group is that of the atoms within about 3 Å of the defect, to 0.05 Å. Modes that it makes degenerate are given as one, at their mean, since the cell's shape and its k-points can split them, and can lower the point group too. Wavenumbers are harmonic unless they're called anharmonic, and are for each element's commonest isotope. Whether a mode shows in infrared absorption or Raman scattering isn't calculated. A light atom's force constants and own wavenumbers are with every other atom held, along its three principal axes, and aren't lines of a spectrum. Its quartiles are those of the wavenumbers among which its kinetic energy along that axis is shared once all atoms move. Inside the host's bands these are rough, since they rest mostly on the perfect crystal's force constants, and are no sharp lines. A small v is a vacancy.", "structure_in_r²SCAN": {"shape": "One Sc lies on a 4-fold site of Ga, with 4 N at 2.04 to 2.15 Å. One H lies between the sites, with 1 N at 1.02 Å. Those two atoms are 3.17 Å apart.", "point_group": "Cs", "atoms_Å": {"H#1": "0.000 0.000 0.000", "N#2": "-0.841 -0.486 0.320", "Sc#3": "-2.616 -1.494 0.983", "N#4": "2.094 -0.632 0.430"}, "largest_force_left_eV/Å": 0.007}, "electrons_in_r²SCAN": {"net_spin_μB": 0, "least_gap_within_one_spin_at_the_k_point_eV": 3.64, "energies_of_other_net_spins_above_it_unrelaxed_eV": {"2 μB": 3.59}}, "top_of_the_host's_phonon_bands_in_r²SCAN": "742 cm⁻¹, from the force constants of a perfect cell of 156 sites. Those lack the long-range field of the longest longitudinal optical waves, which may lie higher, or in a gap. Without that field a gap among the optical bands can also close, and a mode in it then isn't listed.", "local_modes": [{"r²SCAN_wavenumber_cm⁻¹": 3340, "degeneracy": 1, "lies": "350% above the host's phonon bands", "motion": "It mainly stretches N#2–H#1.", "shares_of_its_kinetic_energy": {"H#1": 0.94, "N#2": 0.07}, "moves_for_a_longest_of_1": {"H#1": "0.82 0.47 -0.33", "N#2": "-0.06 -0.03 0.02"}, "changes_of_bonds_with_those_moves": {"H#1–N#2": 1.07}, "direction_of_H#1's_move": "71° from the c axis", "isotopes_in_r²SCAN": [{"change": "D in place of H at H#1", "wavenumber_cm⁻¹": 2439, "shift_cm⁻¹": -900.2, "ratio_of_H's_to_D's": 1.369}, {"change": "¹⁵N in place of ¹⁴N at N#2", "wavenumber_cm⁻¹": 3332, "shift_cm⁻¹": -7.2}], "anharmonic_in_r²SCAN": {"fundamental_cm⁻¹": 3177, "change_from_the_harmonic_%": -4.9, "first_overtone_cm⁻¹": 6185, "fundamental_with_D_cm⁻¹": 2353, "ratio_of_H's_to_D's": 1.35, "change_in_N#2–H#1_in_Å_and_energy_in_eV": ["-0.264 2.594", "-0.132 0.456", "0.000 0.000", "0.132 0.253", "0.264 0.775", "0.396 1.350", "0.528 1.878"]}, "by_method_cm⁻¹": {"r²SCAN": 3340, "HSE06": 3372, "PBEsol": 3167, "RPBE": 3261}, "methods'_range_as_%_of_their_mean": 6.2}, {"r²SCAN_wavenumber_cm⁻¹": 1003, "degeneracy": 1, "lies": "35% above the host's phonon bands", "motion": "H#1 moves across its bond to N#2: a bend, or wag.", "shares_of_its_kinetic_energy": {"H#1": 0.97}, "moves_for_a_longest_of_1": {"H#1": "0.29 0.15 0.95"}, "direction_of_H#1's_move": "19° from the c axis", "isotopes_in_r²SCAN": [{"change": "D in place of H at H#1", "no_value": "It then mixes with other modes, or no longer counts as local."}], "by_method_cm⁻¹": {"r²SCAN": 1003, "HSE06": 1008, "PBEsol": 969, "RPBE": 980}, "methods'_range_as_%_of_their_mean": 4.0}, {"r²SCAN_wavenumber_cm⁻¹": 965, "degeneracy": 1, "lies": "30% above the host's phonon bands", "motion": "H#1 moves across its bond to N#2: a bend, or wag.", "shares_of_its_kinetic_energy": {"H#1": 0.96}, "moves_for_a_longest_of_1": {"H#1": "-0.50 0.87 0.01"}, "direction_of_H#1's_move": "89° from the c axis", "isotopes_in_r²SCAN": [{"change": "D in place of H at H#1", "no_value": "It then mixes with other modes, or no longer counts as local."}], "by_method_cm⁻¹": {"r²SCAN": 965, "HSE06": 973, "PBEsol": 932, "RPBE": 951}, "methods'_range_as_%_of_their_mean": 4.2}, {"r²SCAN_wavenumber_cm⁻¹": 507, "degeneracy": 1, "lies": "in the gap between the host's phonon bands, from 342 to 538 cm⁻¹", "motion": "It's mostly a motion of other atoms, with under a tenth of its kinetic energy on H#1.", "shares_of_its_kinetic_energy": {"N#2": 0.62, "Sc#3": 0.15, "H#1": 0.04, "N#4": 0.04}, "moves_for_a_longest_of_1": {"H#1": "-0.81 -0.47 0.31", "N#2": "-0.84 -0.48 0.27", "Sc#3": "0.22 0.13 -0.09", "N#4": "-0.23 0.07 -0.04"}, "isotopes_in_r²SCAN": [{"change": "D in place of H at H#1", "wavenumber_cm⁻¹": 496, "shift_cm⁻¹": -10.8, "ratio_of_H's_to_D's": 1.022}, {"change": "¹⁵N in place of ¹⁴N at N#2", "wavenumber_cm⁻¹": 496, "shift_cm⁻¹": -10.9}]}, {"r²SCAN_wavenumber_cm⁻¹": 479, "degeneracy": 1, "lies": "in the gap between the host's phonon bands, from 342 to 538 cm⁻¹", "motion": "It's mostly a motion of other atoms, with under a tenth of its kinetic energy on H#1.", "shares_of_its_kinetic_energy": {"N#2": 0.72}, "moves_for_a_longest_of_1": {"H#1": "0.05 0.01 -0.07", "N#2": "-0.35 0.14 -0.93", "N#4": "-0.15 0.02 0.00"}, "isotopes_in_r²SCAN": [{"change": "¹⁵N in place of ¹⁴N at N#2", "wavenumber_cm⁻¹": 467, "shift_cm⁻¹": -12.1}]}], "light_atoms_in_r²SCAN": [{"atom": "H#1", "neighbours_Å": {"N#2": 1.023}, "nearest_N_O_or_F_that_it_faces": "N#4, at 2.23 Å from it and 2.94 Å from N#2, with an angle of 125° at the H", "principal_axes": [{"axis": "-0.82 -0.47 0.33", "force_constant_eV/Å²": 38.7, "own_wavenumber_cm⁻¹": 3232, "quartiles_cm⁻¹": [3340, 3340, 3340]}, {"axis": "0.29 0.15 0.95", "force_constant_eV/Å²": 3.64, "own_wavenumber_cm⁻¹": 992, "quartiles_cm⁻¹": [1000, 1000, 1000]}, {"axis": "-0.50 0.87 0.01", "force_constant_eV/Å²": 3.34, "own_wavenumber_cm⁻¹": 949, "quartiles_cm⁻¹": [970, 970, 970]}], "harmonic_zero_point_energy_saved_by_D_meV": 92}], "bonds_by_method_Å": {"H#1–N#2": {"r²SCAN": 1.023, "HSE06": 1.023, "PBEsol": 1.041, "RPBE": 1.03}, "H#1···N#4": {"r²SCAN": 2.229, "HSE06": 2.229, "PBEsol": 2.208, "RPBE": 2.218}}, "host_crystal": {"primitive_cell_Å": ["3.1839 0.0000 0.0000", "-1.5920 2.7574 0.0000", "0.0000 0.0000 5.1846"], "supercell_matrices": {"72 sites": [[-2, 1, 1], [2, -1, 1], [3, 3, 1]]}}, "run_times": ["r²SCAN relaxation, force constants and local modes, in VASP, in the small cell (73 atoms): 4,609 s on 16 vCPUs (AMD EPYC).", "HSE06 relaxation and displacements, in VASP, in the small cell (73 atoms): 2,945 s on 32 vCPUs (AMD EPYC).", "PBEsol relaxation and displacements, in VASP, in the small cell (73 atoms): 620 s on 16 vCPUs (AMD EPYC).", "RPBE relaxation and displacements, in VASP, in the small cell (73 atoms): 749 s on 16 vCPUs (AMD EPYC).", "r²SCAN single point at another spin, in VASP, in the small cell (73 atoms): 207 s on 16 vCPUs (AMD EPYC)."]}